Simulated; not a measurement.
{"series": "Adsorption of SiCl4 on H-ended Si", "what_changes": "the face", "about": "These values are gathered from the members' own records, and the series may have further members that aren't given here. A pair of members is compared in the methods that have both. The methods disagree on it if two put it in opposite orders, each by more than any stated margin, and it's otherwise too close to tell if one is within that margin. Signs are counted likewise. A percentage is null where the mean size is within the margin. Agreement between methods doesn't show that they're right.", "quantities": [{"quantity": "adsorption energy, in eV", "methods_and_checks": ["Plane-wave PAW DFT, with one adsorbate in a periodic slab's cell. A learned potential proposed the poses, r²SCAN+rVV10 relaxed the best, and the other functionals took its lowest structure, which they relaxed again on metals and left as it was elsewhere, so another form may be lower in them. Each value is for the lowest structure found in which the adsorbate stays whole, counted from the clean slab and the free adsorbate, and is negative for binding. A member that reacted in every start, or in effect in its lowest structure, is missing. Reactions weren't searched for and no barrier was calculated, so a member with no remark on a lower product may be only metastable too. Members can also differ in their cell, as each one's coverage shows, and unlike surfaces in their slab's thickness and in how fully they're ended."], "members": [{"member": "Si(100)-(2×1), with one H on each dimer atom", "note": "0.8 per nm²; no bond to the surface; its class is unchecked against measurements", "r²SCAN+rVV10": -0.3, "rev-vdW-DF2": -0.3, "RPBE-D3": -0.29, "HSE06-D3": -0.46, "ωB97M-V": -0.4}, {"member": "Si(110), with one H on each top Si atom", "note": "0.8 per nm²; no bond to the surface; its class is unchecked against measurements", "r²SCAN+rVV10": -0.3, "rev-vdW-DF2": -0.3, "RPBE-D3": -0.3, "HSE06-D3": -0.42, "ωB97M-V": -0.37}, {"member": "Si(111), with one H on each top Si atom", "note": "0.9 per nm²; no bond to the surface; its class is unchecked against measurements", "r²SCAN+rVV10": -0.26, "rev-vdW-DF2": -0.28, "RPBE-D3": -0.29, "HSE06-D3": -0.41, "ωB97M-V": -0.34}], "agreement": {"margin": 0.05, "all methods": {"on_each_member's_sign": {"agree": 3, "disagree": 0}, "on_each_pair's_order": {"agree": 0, "disagree": 0, "too_close_to_tell": 3}}, "rev-vdW-DF2 against r²SCAN+rVV10": {"on_each_member's_sign": {"agree": 3, "disagree": 0}, "on_each_pair's_order": {"agree": 0, "disagree": 0, "too_close_to_tell": 3}, "mean_difference": -0.00667, "mean_absolute_difference_as_percent_of_the_mean_size": 2.3, "mean_absolute_difference_in_changes_between_members_as_percent_of_their_mean_size": null}, "RPBE-D3 against r²SCAN+rVV10": {"on_each_member's_sign": {"agree": 3, "disagree": 0}, "on_each_pair's_order": {"agree": 0, "disagree": 0, "too_close_to_tell": 3}, "mean_difference": -0.00667, "mean_absolute_difference_as_percent_of_the_mean_size": 4.7, "mean_absolute_difference_in_changes_between_members_as_percent_of_their_mean_size": null}, "HSE06-D3 against r²SCAN+rVV10": {"on_each_member's_sign": {"agree": 3, "disagree": 0}, "on_each_pair's_order": {"agree": 0, "disagree": 0, "too_close_to_tell": 3}, "mean_difference": -0.143, "mean_absolute_difference_as_percent_of_the_mean_size": 50.0, "mean_absolute_difference_in_changes_between_members_as_percent_of_their_mean_size": null}, "ωB97M-V against r²SCAN+rVV10": {"on_each_member's_sign": {"agree": 3, "disagree": 0}, "on_each_pair's_order": {"agree": 0, "disagree": 0, "too_close_to_tell": 3}, "mean_difference": -0.0833, "mean_absolute_difference_as_percent_of_the_mean_size": 29.1, "mean_absolute_difference_in_changes_between_members_as_percent_of_their_mean_size": null}}}]}